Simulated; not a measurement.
{"property": "cleavage", "host": "HfSe2", "host_structure": "1T", "plane": "(0 0 0 1)", "series": ["The cleavage of 1T-HfSe2", "The cleavage of 1T crystals on (0 0 0 1)"], "definition": "The work of separation is the energy to part the crystal at a cut, per unit area, and so is the sum of the two new faces' energies. The rigid one moves the two sides apart with no atom relaxed, and the traction is its slope with the opening. The cut is the one with the lowest relaxed work that was found in the plane's own cell, and the lowest work also counts any wider cell that was searched. Griffith's toughness is the stress intensity at which a sharp mode-I crack on this plane releases the lowest work, by anisotropic elasticity in plane strain. It is given as a range over the directions of the crack's front. It leaves out lattice trapping and plastic flow, so a ductile metal's real toughness is far higher. The z axis is the plane's normal, so a slab's upper face is (0 0 0 1).", "method": "r²SCAN+rVV10 in VASP 6.6.1 (a patched build), on 9 atoms that are 18.6 Å thick, in a cell of 3.75 × 3.75 Å at 60°, with about 12.5 Å of vacuum once they're apart. The learned potential PET-MAD ranked 2 cuts of the plane's own cell, and searched the lowest for other forms, in 34 relaxations from shakes and bursts of heat. It searched 1 doubled cell and the 2×2 one likewise, for reconstructions and stepped cuts, in 702 more. r²SCAN+rVV10 then relaxed the starts that are listed, and every value and structure here is DFT's. No atom was added or removed, and a reconstruction of a longer period would be missed. Proposed forms in which a layer peels off were left out, since in a metastable crystal they begin another phase. So were clean faces on which the search's heat or hard shakes had put an atom on another element's site, or sunk one metal below another, which takes diffusion. The slab's middle, with 3 of its atoms, was held as in the crystal. The rest was relaxed on 36 k-points, and the energy is on 100 k-points, with Gaussian smearing of 0.1 eV and, where its faces differ, a dipole correction. A relaxation had that only if the slab has a gap and its two vacuum levels differ by over 1 eV. The closed cell has the same points in the plane, and its cut was opened by lengthening its third vector, with fewer points along that as it opens. All values are from plane waves to 600 eV and the PAW datasets Hf_sv_GW and Se_GW (but Se_sv_GW in rev-vdW-DF2 and Se_sv_GW in optB88-vdW). Stresses were corrected for the basis's Pulay stress. The clean cells were run without spin. rev-vdW-DF2 and optB88-vdW repeated the key energies, and the traction at r²SCAN+rVV10's peak, as single points on its structures, strained to their own lattices. The other functionals had the starting moments of r²SCAN+rVV10's magnetic states, and tried no others. Bader's charges are from critic2. Neighbours are listed out to 3.25 Å, or to 1.22 times the nearest one's distance if that is more, and gaps are those on the k-mesh. There is no spin–orbit coupling, zero-point motion or temperature.", "known_errors": "On the cases calculated so far, the main method missed its check against published measurements, most of them taken from abstracts or at second hand: Griffith's toughness was off by 31% (0.18 MPa√m) at the median of 37 measured planes of brittle crystals, and too low in 25, and the order was right in 92% of the pairs whose measurements differ by over 30%. The plane of lowest toughness was one that is seen to cleave most readily in 36 of 47 crystals. In a sample of planes, a finer k-mesh or a thicker slab moved the work by under 1%, but by 3% where a face reconstructs deeply. Single points in a second code, our DFT code, on the same structures gave most works within 2%, and all within about 4%. With dispersion a slab still attracts its images: twice the vacuum raised such functionals' works by up to 0.013 J/m², which is 3% of a layered crystal's. A harder search of the wider cells was then added wherever a wider form competes, except in metallic elements, but such a plane may have a still lower one. The traction is that of the cut of the lowest rigid work, and on the learned potential another cut's peak is over 10% lower in 4% of planes. ", "rigid_work_of_separation_J_per_m2": {"r2SCAN+rVV10": 0.308, "rev-vdW-DF2": 0.283, "optB88-vdW": 0.332}, "relaxed_work_of_separation_J_per_m2": {"r2SCAN+rVV10": 0.308, "rev-vdW-DF2": 0.283, "optB88-vdW": 0.332}, "agreement_on_the_lowest_work": "The methods span 0.049 J/m², or 16% of their mean size.", "peak_traction_GPa": {"r2SCAN+rVV10": 1.46, "rev-vdW-DF2": 1.34, "optB88-vdW": 1.45}, "agreement_on_the_traction": "The methods span 0.12 GPa, or 8% of their mean size.", "opening_at_the_peak_r2SCAN+rVV10_ang": 0.64, "Griffith_toughness_r2SCAN+rVV10_MPa_sqrt_m": [0.104, 0.104], "stiffness_along_the_normal_r2SCAN+rVV10_GPa": 36, "cut": {"bonds_broken_in_the_cell": "none", "outermost_atoms": "1 Se on both faces", "gap_between_its_atomic_planes_ang": 3.1}, "perfect_crystal_r2SCAN+rVV10": {"space_group": "P-3m1 (164)", "conventional_cell_to_which_the_indices_refer": {"a_ang": 3.749, "c_ang": 6.215, "gamma": 120.0}, "gap_eV": 0.78, "atoms": [{"element": "Se", "neighbours_ang": "3 Hf at 2.667", "bader_charge_e": -1.01}, {"element": "Hf", "neighbours_ang": "6 Se at 2.667", "bader_charge_e": 2.03}]}, "rigid_opening_r2SCAN+rVV10": {"columns": ["opening_ang", "energy_J_per_m2", "traction_GPa", "gap_eV"], "rows": ["0 | 0.0 | 0.0 | 0.78", "0.15 | 0.006 | 0.74 | 0.78", "0.3 | 0.02 | 1.17 | 0.79", "0.45 | 0.04 | 1.38 | 0.79", "0.6 | 0.061 | 1.46 | 0.8", "0.64 | 0.067 | 1.46 | 0.8", "0.8 | 0.09 | 1.42 | 0.8", "1.05 | 0.124 | 1.29 | 0.81", "1.4 | 0.164 | 1.02 | 0.82", "1.9 | 0.206 | 0.68 | 0.82", "2.6 | 0.243 | 0.4 | 0.83", "3.6 | 0.271 | 0.2 | 0.83", "apart | 0.308 | – | 0.83"]}, "starts_on_the_coarser_mesh_r2SCAN+rVV10": [{"start": "the rigid cut", "work_J_per_m2": 0.31, "ended": "as the one given"}, {"start": "a shake of the best", "work_J_per_m2": 0.31}], "relaxed_slab_r2SCAN+rVV10": {"slab_gap_eV": 0.83, "ionisation_energy_of_the_highest_filled_level_which_may_be_a_surface_state_eV": 5.88, "outermost_atoms_of_either_face": [{"element": "Se", "depth_ang": 0.0, "moved_outwards_ang": 0.0, "moved_sideways_ang": 0.0, "neighbours_ang": "3 Hf at 2.667", "bader_charge_e": -1.02}, {"element": "Hf", "depth_ang": 1.56, "moved_outwards_ang": 0.0, "moved_sideways_ang": 0.0, "neighbours_ang": "6 Se at 2.667", "bader_charge_e": 2.03}], "structure": {"cell_ang": [[3.749, 0.0, 0.0], [1.875, 3.247, 0.0], [0.0, 0.0, 28.0]], "atoms_ang": ["Se -1.875 1.082 6.250", "Hf 0.000 0.000 7.809", "Se -1.875 -1.082 9.367", "Se -1.875 1.082 12.465", "Hf 0.000 0.000 14.024", "Se -1.875 -1.082 15.583", "Se -1.875 1.082 18.681", "Hf 0.000 0.000 20.239", "Se -1.875 -1.082 21.798"]}}, "run_times": ["r²SCAN+rVV10 relaxation of the crystal, in VASP (3 atoms): 464 s on 16 vCPUs (AMD EPYC).", "a search of cuts and their faces on the learned potential PET-MAD (9 atoms): 62 s on 16 vCPUs (AMD EPYC).", "r²SCAN+rVV10 relaxation of a slab, in VASP (9 atoms): 82 s on 16 vCPUs (Intel Xeon).", "r²SCAN+rVV10 relaxation of a slab, from a shake, in VASP (9 atoms): 516 s on 16 vCPUs (AMD EPYC).", "r²SCAN+rVV10 single point of the closed cell, in VASP (9 atoms): 72 s on 16 vCPUs (AMD EPYC).", "r²SCAN+rVV10 single point of a slab, in VASP, 2 runs (9 atoms): 115 to 142 s each on 16 vCPUs (Intel Xeon).", "r²SCAN+rVV10 single point of a partly opened cut, in VASP, 11 runs (9 atoms): 80 to 184 s each on 16 vCPUs (AMD EPYC, Intel Xeon).", "rev-vdW-DF2 relaxation of the crystal, in VASP (3 atoms): 536 s on 16 vCPUs (AMD EPYC).", "rev-vdW-DF2 single point of the closed cell, in VASP (9 atoms): 181 s on 16 vCPUs (AMD EPYC).", "rev-vdW-DF2 single point of a slab, in VASP, 2 runs (9 atoms): 153 to 508 s each on 16 vCPUs (AMD EPYC, Intel Xeon).", "rev-vdW-DF2 single point of a partly opened cut, in VASP (9 atoms): 342 s on 16 vCPUs (AMD EPYC).", "optB88-vdW relaxation of the crystal, in VASP (3 atoms): 532 s on 16 vCPUs (AMD EPYC).", "optB88-vdW single point of the closed cell, in VASP (9 atoms): 164 s on 16 vCPUs (Intel Xeon).", "optB88-vdW single point of a slab, in VASP, 2 runs (9 atoms): 242 to 274 s each on 16 vCPUs (AMD EPYC, Intel Xeon).", "optB88-vdW single point of a partly opened cut, in VASP (9 atoms): 595 s on 16 vCPUs (AMD EPYC).", "a search of faces in a wider cell on the learned potential PET-MAD, 2 runs (18 to 36 atoms): 563 to 1,377 s each on 16 vCPUs (Intel Xeon).", "r²SCAN+rVV10 phonons and stiffness of the unstrained crystal, in VASP (24 atoms): 1,441 s on 32 vCPUs (Intel Xeon)."]}